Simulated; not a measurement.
{"series": "Local modes of N_Si–Sn_Si in silicon, by charge", "what_changes": "the charge", "about": "These values are gathered from the members' own records, and the series may have further members that aren't given here. A pair of members is compared in the methods that have both. The methods disagree on it if two put it in opposite orders, each by more than any stated margin, and it's otherwise too close to tell if one is within that margin. Signs are counted likewise. A percentage is null where the mean size is within the margin. Agreement between methods doesn't show that they're right.", "quantities": [{"quantity": "the harmonic wavenumber of the highest local vibrational mode of the defect's light atoms and their neighbours, in cm⁻¹", "methods_and_checks": ["Plane-wave PAW DFT in VASP, by finite displacements, in cells of 64 to 224 sites. Each method relaxes the defect itself, on one fixed lattice. A mode counts as local only outside the host's phonon bands, so a defect with none may still vibrate faster than one whose mode lies in a gap between them. Another method's value is for the mode that is highest in r²SCAN, though it may not be that method's own highest. It's r²SCAN's value times their ratio, which may be from a smaller cell or fewer k-points. A small v is a vacancy. For modes of heavier atoms, r²SCAN passed a check against 45 measured lines in semiconductors, with none in an oxide. It found no mode for one. Its harmonic values of the rest were 2.0% off on average and 9% at worst, and its changes between defects in one host were 8% off, with the right sign in 269 of the 270 that were over 3%. HSE06 was about 2% off, and PBEsol and RPBE 3 to 4% too low."], "members": [{"member": "-1", "note": "In r²SCAN it lies 30% above the host's phonon bands. The light atom with the largest share is N (78%), which is nearest to Si at 1.83 Å and Si at 1.83 Å.", "r²SCAN": 674.0, "HSE06": 698.0, "PBEsol": 670.0, "RPBE": 652.0}, {"member": "0", "note": "In r²SCAN it lies 17% above the host's phonon bands. The light atom with the largest share is N (77%), which is nearest to Si at 1.87 Å and Si at 1.87 Å.", "r²SCAN": 610.0, "HSE06": 638.0}, {"member": "+1", "note": "In r²SCAN it lies 1% above the host's phonon bands. The light atom with the largest share is N (28%), which is nearest to Si at 1.96 Å and Si at 1.96 Å. It's sensitive to the cell's size.", "r²SCAN": 525.0, "PBEsol": 519.0, "RPBE": 519.0}], "agreement": {"margin": 10.0, "all methods": {"on_each_member's_sign": {"agree": 3, "disagree": 0}, "on_each_pair's_order": {"agree": 2, "disagree": 0}}, "HSE06 against r²SCAN": {"on_each_member's_sign": {"agree": 2, "disagree": 0}, "on_each_pair's_order": {"agree": 1, "disagree": 0}, "mean_difference": 26.0, "mean_absolute_difference_as_percent_of_the_mean_size": 4.0, "mean_absolute_difference_in_changes_between_members_as_percent_of_their_mean_size": 6.2}, "PBEsol against r²SCAN": {"on_each_member's_sign": {"agree": 2, "disagree": 0}, "on_each_pair's_order": {"agree": 1, "disagree": 0}, "mean_difference": -5.0, "mean_absolute_difference_as_percent_of_the_mean_size": 0.8, "mean_absolute_difference_in_changes_between_members_as_percent_of_their_mean_size": 1.3}, "RPBE against r²SCAN": {"on_each_member's_sign": {"agree": 2, "disagree": 0}, "on_each_pair's_order": {"agree": 1, "disagree": 0}, "mean_difference": -14.0, "mean_absolute_difference_as_percent_of_the_mean_size": 2.3, "mean_absolute_difference_in_changes_between_members_as_percent_of_their_mean_size": 10.7}}}]}